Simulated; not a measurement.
{"series": "Pairs of O on a site of C with a defect on a site of Si in 4H-SiC, at the charge +3", "what_changes": "the partner", "about": "These values are gathered from the members' own records, and the series may have further members that aren't given here. A pair of members is compared in the methods that have both. The methods disagree on it if two put it in opposite orders, each by more than any stated margin, and it's otherwise too close to tell if one is within that margin. Signs are counted likewise. A percentage is null where the mean size is within the margin. Agreement between methods doesn't show that they're right.", "quantities": [{"quantity": "the relaxation volume with the Fermi level tied to the conduction band's edge, in Å³", "methods_and_checks": ["Plane-wave PAW DFT, from supercells' stresses, with each method on its own lattice. Against measurements, and as a share of their mean size, HSE06 missed the volumes of 12 dopants in Si, Ge, GaAs and diamond by 20% on average, the pressure shifts of 16 levels in Si, Ge, GaAs and InP by 19%, and the traceless dipoles of 6 defects in Si and diamond by 26%, with every clear sign right. Most of those levels' shifts are largely the band's own. No other host was checked, and so no oxide or nitride."], "members": [{"member": "As on a site of Si", "note": "In the search this pair lay above its separated parts at every Fermi level, so it isn't bound, and would last only while they can't move.", "HSE06": 2.8, "DD-r²SCAN": 3.1, "r²SCAN": 3.5}, {"member": "P on a site of Si", "note": "In the search this pair lay above its separated parts at every Fermi level, so it isn't bound, and would last only while they can't move.", "HSE06": -0.3, "DD-r²SCAN": 0.0, "r²SCAN": 0.3}], "agreement": {"margin": 0.7, "all methods": {"on_each_member's_sign": {"agree": 1, "disagree": 0, "too_close_to_tell": 1}, "on_each_pair's_order": {"agree": 1, "disagree": 0}}, "DD-r²SCAN against HSE06": {"on_each_member's_sign": {"agree": 1, "disagree": 0, "too_close_to_tell": 1}, "on_each_pair's_order": {"agree": 1, "disagree": 0}, "mean_difference": 0.3, "mean_absolute_difference_as_percent_of_the_mean_size": 19.4, "mean_absolute_difference_in_changes_between_members_as_percent_of_their_mean_size": 0.0}, "r²SCAN against HSE06": {"on_each_member's_sign": {"agree": 1, "disagree": 0, "too_close_to_tell": 1}, "on_each_pair's_order": {"agree": 1, "disagree": 0}, "mean_difference": 0.65, "mean_absolute_difference_as_percent_of_the_mean_size": 41.9, "mean_absolute_difference_in_changes_between_members_as_percent_of_their_mean_size": 3.2}}}]}